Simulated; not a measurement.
{"formula": "Cs2Al2O3F2", "space_group": "C2/m", "property": "band gap", "method": {"name": "HSE06, without phonons or spin–orbit coupling, but for the values that name the coupling", "program": "dft", "known_error": "In our tests on crystals other than halides to which it gave 4 to 6 eV, HSE06 missed 14 measured band gaps by 0.4 eV on average, nearly always too narrow, and 28 edges of absorption by as much, either way."}, "notes": ["Coordinates of k are in the reciprocal axes of the conventional cell."], "structure": {"cell": {"a": 11.475, "b": 8.616, "c": 6.754, "beta": 90.8}, "sites": [["Cs", "4i", 0.0965, 0, 0.7347], ["Cs", "4i", 0.3494, 0, 0.3421], ["Al", "8j", 0.1271, 0.3078, 0.1263], ["O", "4e", 0.25, 0.25, 0], ["O", "4g", 0, 0.2581, 0], ["O", "4i", 0.3682, 0, 0.7979], ["F", "8j", 0.1263, 0.203, 0.3484]], "relaxed_in": "r²SCAN", "starting_structure": "a guess, made by putting other elements into another crystal's structure, and relaxing or resizing it with learned potentials"}, "values": {"band_gap_eV": 6.0, "gap_type": "direct", "valence_top_at": "Γ", "conduction_bottom_at": "Γ", "least_direct_gap_eV": 6.0, "band_gap_with_spin_orbit_eV": 6.0}, "ground_state": {"method": "r²SCAN", "program": "dft", "energy_above_hull_meV_per_atom": 0, "band_gap_eV": 5.05, "magnetic_order": "none"}, "notes_on_the_results": {"notes": ["The valence bands are as high at the zone-boundary point k = (0, 0, 0.5), to within 0.01 eV.", "Spin–orbit coupling doesn't change the gap in r²SCAN on this structure, and so is taken not to change HSE06's."]}, "run_times": {"this_property": ["HSE06 single point with band energies (18 atoms, 3×3×3 k-mesh, bands at 5 k-points): 26 s on 16 vCPUs (Intel Xeon).", "r²SCAN+SOC single point with band energies (18 atoms, 30 k-points, with a search for the band edges over many further k-points): 25 s on 16 vCPUs (Intel Xeon).", "Together these used 14 vCPU-minutes.", "Of these, the runs added for a study of the band edges with spin–orbit coupling (methods run: r²SCAN+SOC) used 6.7 vCPU-minutes.", "A calculation may also rest on runs that weren't added for it."]}}